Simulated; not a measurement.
{"series": "Selective deposition: each precursor on a layer of EtOH [ethanol] on bare Ru(0001)", "what_changes": "the precursor", "about": "These values are gathered from the members' own records, and the series may have further members that aren't given here. A pair of members is compared in the methods that have both. The methods disagree on it if two put it in opposite orders, each by more than any stated margin, and it's otherwise too close to tell if one is within that margin. Signs are counted likewise. A percentage is null where the mean size is within the margin. Agreement between methods doesn't show that they're right.", "quantities": [{"quantity": "the whole precursor's adsorption energy on the full layer, in eV", "methods_and_checks": ["Plane-wave PAW DFT on slabs in the DFT code. Learned potentials proposed the structures, r²SCAN+rVV10 converged them, and any other method is a single point on those. Energies have no zero-point terms. Each member has the fastest of its searched reactions, by transition-state theory at 250 °C and 10 Pa, so the sort can change along the series. A product can fall back until its by-product leaves, or until a further step uses it up, which is assumed to take a second. An H atom that splits off an arriving molecule on a metal is assumed not to return. The layer is one packing in a small periodic cell, on an ideal slab, and a missing molecule repeats in every cell. A real layer has a range of gaps, and boundaries and dirt, and can spread aside to make room. A co-reactant can also change it, as by hydrolysing a silane's remaining ligands. So these numbers don't say whether a real film grows. No barrier in a layer has been checked against a measurement. Forty cases on layers were searched again, from another seed and with twice the effort. In r²SCAN+rVV10, 76 bound states moved by 0.06 eV on average (5% of the binding), and three were lower by 0.2 to 0.9 eV. 126 reactions' tops moved by 0.15 eV (13% of their mean distance from the gas's level): 12 were lower by 0.2 to 1.3 eV, and 14 higher by 0.2 to 1.0. So the fastest rate at 250 °C moved over a hundredfold on 17 of 75 faces. Both searches share their potentials and their rules for sites, and can miss the same path. These are calculated steps on ideal slabs, and no forecast of whether or where a film grows, even where the methods agree. A rule that we built on such steps called 22 of 50 published cases of selective deposition rightly (44%), where always saying “no selectivity” gets 25."], "members": [{"member": "Hf(MeCp)₂Me(OMe) [methoxo(methyl)bis(methylcyclopentadienyl)hafnium]", "r²SCAN+rVV10": -0.59, "rev-vdW-DF2": -0.52, "optB88-vdW": -0.83}, {"member": "Hf(NEtMe)₄ [tetrakis(ethylmethylamido)hafnium]", "r²SCAN+rVV10": -0.71, "rev-vdW-DF2": -0.6, "optB88-vdW": -0.94}, {"member": "Hf(NMe₂)₄ [tetrakis(dimethylamido)hafnium]", "r²SCAN+rVV10": -0.68, "rev-vdW-DF2": -0.54, "optB88-vdW": -0.82}, {"member": "Hf(OtBu)₄ [tetrakis(tert-butoxo)hafnium]", "r²SCAN+rVV10": -0.87, "rev-vdW-DF2": -0.73, "optB88-vdW": -1.15}, {"member": "HfCl₄ [hafnium tetrachloride]", "note": "It binds more strongly beyond a barrier to its entry.", "r²SCAN+rVV10": -0.37, "rev-vdW-DF2": -0.31, "optB88-vdW": -0.47}, {"member": "HfCp(NMe₂)₃ [(cyclopentadienyl)tris(dimethylamido)hafnium]", "r²SCAN+rVV10": -0.64, "rev-vdW-DF2": -0.55, "optB88-vdW": -0.82}, {"member": "HfI₄ [hafnium tetraiodide]", "note": "It binds more strongly beyond a barrier to its entry.", "r²SCAN+rVV10": -0.57, "rev-vdW-DF2": -0.5, "optB88-vdW": -0.71}, {"member": "MoCl₅ [molybdenum pentachloride]", "note": "It binds more strongly beyond a barrier to its entry. It's held by a transfer of charge, with no bond, and so this depends on its coverage.", "r²SCAN+rVV10": -1.75, "rev-vdW-DF2": -1.43, "optB88-vdW": -1.66}, {"member": "MoO₂Cl₂ [dichlorodioxomolybdenum]", "note": "It's held by a transfer of charge, with no bond, and so this depends on its coverage.", "r²SCAN+rVV10": -0.72, "rev-vdW-DF2": -0.64, "optB88-vdW": -0.81}, {"member": "Ru(EtCp)(dmpd) [(2,4-dimethylpentadienyl)(ethylcyclopentadienyl)ruthenium]", "r²SCAN+rVV10": -0.61, "rev-vdW-DF2": -0.53, "optB88-vdW": -0.77}, {"member": "Ru(EtCp)₂ [bis(ethylcyclopentadienyl)ruthenium]", "r²SCAN+rVV10": -0.65, "rev-vdW-DF2": -0.55, "optB88-vdW": -0.86}, {"member": "Ru(PhEt)(Et-chd) [(1-ethyl-1,4-cyclohexadiene)(ethylbenzene)ruthenium]", "r²SCAN+rVV10": -0.76, "rev-vdW-DF2": -0.67, "optB88-vdW": -0.98}, {"member": "Ru(chd)(CO)₃ [tricarbonyl(1,3-cyclohexadiene)ruthenium]", "note": "It binds more strongly beyond a barrier to its entry.", "r²SCAN+rVV10": -0.48, "rev-vdW-DF2": -0.4, "optB88-vdW": -0.61}, {"member": "Ru(dmbd)(CO)₃ [tricarbonyl(2,3-dimethylbutadiene)ruthenium]", "r²SCAN+rVV10": -0.49, "rev-vdW-DF2": -0.37, "optB88-vdW": -0.6}, {"member": "Ru(tmm)(CO)₃ [tricarbonyl(trimethylenemethane)ruthenium]", "note": "It binds more strongly beyond a barrier to its entry.", "r²SCAN+rVV10": -0.47, "rev-vdW-DF2": -0.37, "optB88-vdW": -0.57}, {"member": "RuCp₂ [bis(cyclopentadienyl)ruthenium]", "r²SCAN+rVV10": -0.54, "rev-vdW-DF2": -0.46, "optB88-vdW": -0.65}, {"member": "RuO₄ [ruthenium tetroxide]", "note": "It's held by a transfer of charge, with no bond, and so this depends on its coverage.", "r²SCAN+rVV10": -1.1, "rev-vdW-DF2": -0.93, "optB88-vdW": -1.11}], "agreement": {"margin": 0.1, "all methods": {"on_each_member's_sign": {"agree": 17, "disagree": 0}, "on_each_pair's_order": {"agree": 83, "disagree": 0, "too_close_to_tell": 53}}, "rev-vdW-DF2 against r²SCAN+rVV10": {"on_each_member's_sign": {"agree": 17, "disagree": 0}, "on_each_pair's_order": {"agree": 87, "disagree": 0, "too_close_to_tell": 49}, "mean_difference": 0.112, "mean_absolute_difference_as_percent_of_the_mean_size": 15.8, "mean_absolute_difference_in_changes_between_members_as_percent_of_their_mean_size": 18.5}, "optB88-vdW against r²SCAN+rVV10": {"on_each_member's_sign": {"agree": 17, "disagree": 0}, "on_each_pair's_order": {"agree": 92, "disagree": 0, "too_close_to_tell": 44}, "mean_difference": -0.139, "mean_absolute_difference_as_percent_of_the_mean_size": 21.2, "mean_absolute_difference_in_changes_between_members_as_percent_of_their_mean_size": 33.0}}}, {"quantity": "the energy of the fastest reaction's top on the full layer, from the reactants, in eV"}, {"quantity": "the whole precursor's adsorption energy on the layer with one molecule missing, in eV", "methods_and_checks": ["Plane-wave PAW DFT on slabs in the DFT code. Learned potentials proposed the structures, r²SCAN+rVV10 converged them, and any other method is a single point on those. Energies have no zero-point terms. Each member has the fastest of its searched reactions, by transition-state theory at 250 °C and 10 Pa, so the sort can change along the series. A product can fall back until its by-product leaves, or until a further step uses it up, which is assumed to take a second. An H atom that splits off an arriving molecule on a metal is assumed not to return. The layer is one packing in a small periodic cell, on an ideal slab, and a missing molecule repeats in every cell. A real layer has a range of gaps, and boundaries and dirt, and can spread aside to make room. A co-reactant can also change it, as by hydrolysing a silane's remaining ligands. So these numbers don't say whether a real film grows. No barrier in a layer has been checked against a measurement. Forty cases on layers were searched again, from another seed and with twice the effort. In r²SCAN+rVV10, 76 bound states moved by 0.06 eV on average (5% of the binding), and three were lower by 0.2 to 0.9 eV. 126 reactions' tops moved by 0.15 eV (13% of their mean distance from the gas's level): 12 were lower by 0.2 to 1.3 eV, and 14 higher by 0.2 to 1.0. So the fastest rate at 250 °C moved over a hundredfold on 17 of 75 faces. Both searches share their potentials and their rules for sites, and can miss the same path. These are calculated steps on ideal slabs, and no forecast of whether or where a film grows, even where the methods agree. A rule that we built on such steps called 22 of 50 published cases of selective deposition rightly (44%), where always saying “no selectivity” gets 25."], "members": [{"member": "Hf(MeCp)₂Me(OMe) [methoxo(methyl)bis(methylcyclopentadienyl)hafnium]", "r²SCAN+rVV10": -0.7, "rev-vdW-DF2": -0.57, "optB88-vdW": -0.85}, {"member": "Hf(NEtMe)₄ [tetrakis(ethylmethylamido)hafnium]", "r²SCAN+rVV10": -0.79, "rev-vdW-DF2": -0.65, "optB88-vdW": -0.98}, {"member": "Hf(NMe₂)₄ [tetrakis(dimethylamido)hafnium]", "r²SCAN+rVV10": -0.57, "rev-vdW-DF2": -0.27, "optB88-vdW": -0.66}, {"member": "Hf(OtBu)₄ [tetrakis(tert-butoxo)hafnium]", "r²SCAN+rVV10": -0.91, "rev-vdW-DF2": -0.75, "optB88-vdW": -1.18}, {"member": "HfCl₄ [hafnium tetrachloride]", "r²SCAN+rVV10": -2.72, "rev-vdW-DF2": -2.13, "optB88-vdW": -2.28}, {"member": "HfCp(NMe₂)₃ [(cyclopentadienyl)tris(dimethylamido)hafnium]", "r²SCAN+rVV10": -0.7, "rev-vdW-DF2": -0.59, "optB88-vdW": -0.86}, {"member": "HfI₄ [hafnium tetraiodide]", "note": "It binds more strongly beyond a barrier to its entry.", "r²SCAN+rVV10": -0.49, "rev-vdW-DF2": -0.42, "optB88-vdW": -0.61}, {"member": "MoCl₅ [molybdenum pentachloride]", "r²SCAN+rVV10": -4.93, "rev-vdW-DF2": -4.15, "optB88-vdW": -4.25}, {"member": "MoO₂Cl₂ [dichlorodioxomolybdenum]", "note": "It binds more strongly beyond a barrier to its entry. It's held by a transfer of charge, with no bond, and so this depends on its coverage.", "r²SCAN+rVV10": -0.69, "rev-vdW-DF2": -0.6, "optB88-vdW": -0.76}, {"member": "Ru(EtCp)(dmpd) [(2,4-dimethylpentadienyl)(ethylcyclopentadienyl)ruthenium]", "r²SCAN+rVV10": -0.64, "rev-vdW-DF2": -0.53, "optB88-vdW": -0.78}, {"member": "Ru(EtCp)₂ [bis(ethylcyclopentadienyl)ruthenium]", "r²SCAN+rVV10": -0.71, "rev-vdW-DF2": -0.61, "optB88-vdW": -0.88}, {"member": "Ru(PhEt)(Et-chd) [(1-ethyl-1,4-cyclohexadiene)(ethylbenzene)ruthenium]", "r²SCAN+rVV10": -0.66, "rev-vdW-DF2": -0.55, "optB88-vdW": -0.87}, {"member": "Ru(chd)(CO)₃ [tricarbonyl(1,3-cyclohexadiene)ruthenium]", "r²SCAN+rVV10": -0.68, "rev-vdW-DF2": -0.6, "optB88-vdW": -0.88}, {"member": "Ru(dmbd)(CO)₃ [tricarbonyl(2,3-dimethylbutadiene)ruthenium]", "note": "It binds more strongly beyond a barrier to its entry.", "r²SCAN+rVV10": -0.44, "rev-vdW-DF2": -0.33, "optB88-vdW": -0.54}, {"member": "Ru(tmm)(CO)₃ [tricarbonyl(trimethylenemethane)ruthenium]", "note": "It binds more strongly beyond a barrier to its entry.", "r²SCAN+rVV10": -0.42, "rev-vdW-DF2": -0.33, "optB88-vdW": -0.53}, {"member": "RuCp₂ [bis(cyclopentadienyl)ruthenium]", "r²SCAN+rVV10": -0.66, "rev-vdW-DF2": -0.54, "optB88-vdW": -0.76}, {"member": "RuO₄ [ruthenium tetroxide]", "r²SCAN+rVV10": -3.85, "rev-vdW-DF2": -3.05, "optB88-vdW": -3.25}], "agreement": {"margin": 0.1, "all methods": {"on_each_member's_sign": {"agree": 17, "disagree": 0}, "on_each_pair's_order": {"agree": 91, "disagree": 0, "too_close_to_tell": 45}}, "rev-vdW-DF2 against r²SCAN+rVV10": {"on_each_member's_sign": {"agree": 17, "disagree": 0}, "on_each_pair's_order": {"agree": 92, "disagree": 0, "too_close_to_tell": 44}, "mean_difference": 0.229, "mean_absolute_difference_as_percent_of_the_mean_size": 18.9, "mean_absolute_difference_in_changes_between_members_as_percent_of_their_mean_size": 20.0}, "optB88-vdW against r²SCAN+rVV10": {"on_each_member's_sign": {"agree": 17, "disagree": 0}, "on_each_pair's_order": {"agree": 95, "disagree": 0, "too_close_to_tell": 41}, "mean_difference": -0.0212, "mean_absolute_difference_as_percent_of_the_mean_size": 18.5, "mean_absolute_difference_in_changes_between_members_as_percent_of_their_mean_size": 24.2}}}, {"quantity": "the energy of the fastest reaction's top on the layer with one molecule missing, from the reactants, in eV"}]}